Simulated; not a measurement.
{"material": "amorphous Ta₄₄Si₂₄Al₁₉Sc₁₃ oxide", "family": "silicate, aluminate and oxynitride glasses", "design": {"Al": 19, "Mg": 0, "Sr": 0, "La": 0, "Y": 0, "Sc": 13, "Ta": 44, "Ti": 0, "nitrogen": 0}, "nominal_atomic_percent": {"Ta": 14.38, "Si": 7.84, "Al": 6.21, "Sc": 4.25, "O": 67.32}, "method": "One small cell of this glass, which a learned potential quenched from the melt. r²SCAN in the DFT code relaxed the atoms without spin, in a cell whose volume the potential had set, and HSE06 was run on the result. A gap lies between a cell's highest filled and lowest empty levels at Γ, so tail and defect states count. The formation energy is from the elements' crystals and O₂ and N₂ molecules, with no correction. The quench is many orders of magnitude faster than any real melt's, and the glass has no hydrogen or pores, so a deposited film may be denser or lighter. This composition may crystallise or unmix when it is really melted.", "check_against_measurements": "None of these values has been checked against measurements.", "atoms_in_the_cell": {"Al": 5, "O": 53, "Sc": 4, "Si": 6, "Ta": 11}, "shows_crystalline_order": false, "formation_energy_ev_per_atom": -3.071, "r2scan_gap_ev": 3.817, "hse06_gap_ev": 4.932, "relaxation": {"converged": true, "steps": 8, "energy_change_ev": -0.277, "largest_force_left_ev_per_angstrom": 0.035}, "structure_from_the_learned_potential": {"cubic_cell_side_angstrom": 10.394, "positions_angstrom": {"Al": [[8.889, 10.012, 6.75], [0.378, 3.112, 3.871], [10.149, 8.569, 3.273], [4.092, 6.058, 7.41], [7.609, 2.28, 3.231]], "O": [[5.393, 6.741, 6.458], [1.475, 9.14, 3.641], [8.525, 2.089, 9.74], [6.385, 3.518, 3.411], [1.532, 1.73, 3.741], [2.457, 6.865, 6.997], [4.266, 4.701, 8.502], [6.65, 0.817, 3.779], [3.577, 0.55, 4.471], [8.737, 9.559, 3.109], [6.754, 4.263, 6.082], [0.897, 8.283, 9.156], [6.211, 6.478, 0.606], [2.936, 2.384, 9.756], [4.016, 7.252, 8.879], [9.173, 3.355, 7.004], [0.378, 1.809, 8.505], [10.302, 0.015, 5.736], [10.387, 7.858, 1.564], [1.612, 5.478, 0.153], [8.549, 8.369, 6.5], [10.02, 7.315, 4.518], [7.644, 4.882, 8.514], [7.435, 0.574, 6.448], [9.152, 2.59, 3.821], [1.7, 6.551, 3.141], [3.971, 4.545, 0.936], [7.411, 6.953, 4.597], [8.016, 9.158, 0.65], [5.821, 1.872, 9.914], [5.19, 5.702, 3.779], [3.283, 8.103, 1.726], [8.951, 5.796, 6.392], [3.488, 1.263, 1.894], [3.471, 9.586, 9.525], [9.157, 10.109, 8.521], [5.116, 2.245, 5.932], [3.813, 3.16, 3.762], [7.081, 3.924, 0.666], [7.447, 1.494, 1.616], [3.693, 4.912, 5.865], [9.19, 5.487, 1.044], [0.88, 4.113, 5.316], [5.546, 9.817, 0.868], [6.026, 8.555, 3.111], [0.722, 4.178, 2.535], [3.515, 7.615, 4.423], [8.738, 7.23, 9.524], [10.3, 0.186, 0.236], [2.436, 9.583, 6.767], [1.558, 4.348, 8.199], [5.355, 9.221, 5.673], [1.841, 1.853, 6.343]], "Sc": [[1.996, 5.884, 5.269], [4.642, 8.119, 0.298], [4.16, 0.918, 0.089], [5.583, 4.818, 1.946]], "Si": [[8.728, 7.14, 5.513], [3.177, 1.737, 3.36], [9.686, 1.034, 9.373], [2.593, 7.97, 3.149], [7.171, 2.335, 0.203], [8.074, 4.563, 6.959]], "Ta": [[5.867, 0.591, 5.49], [5.166, 3.995, 4.996], [7.76, 5.745, 10.183], [9.722, 8.734, 10.28], [2.998, 4.197, 9.737], [2.544, 8.422, 8.289], [7.054, 9.815, 2.163], [5.543, 7.455, 4.734], [0.683, 3.146, 7.144], [1.727, 0.249, 5.364], [0.594, 5.765, 1.631]]}}, "structure_relaxed_by_dft": {"cubic_cell_side_angstrom": 10.394, "positions_angstrom": {"Al": [[8.927, 10.011, 6.736], [0.348, 3.104, 3.892], [10.15, 8.584, 3.245], [4.051, 6.024, 7.427], [7.595, 2.293, 3.216]], "O": [[5.349, 6.769, 6.501], [1.465, 9.122, 3.62], [8.464, 2.07, 9.697], [6.344, 3.506, 3.361], [1.518, 1.724, 3.763], [2.436, 6.84, 6.989], [4.267, 4.637, 8.484], [6.633, 0.812, 3.777], [3.585, 0.572, 4.498], [8.702, 9.53, 3.129], [6.768, 4.3, 6.018], [0.938, 8.265, 9.214], [6.246, 6.492, 0.57], [2.91, 2.39, 9.775], [3.94, 7.199, 8.929], [9.175, 3.359, 7.011], [0.357, 1.815, 8.516], [10.325, 0.08, 5.727], [10.384, 7.862, 1.531], [1.621, 5.437, 0.205], [8.691, 8.357, 6.488], [9.984, 7.268, 4.411], [7.617, 4.924, 8.448], [7.484, 0.583, 6.419], [9.115, 2.607, 3.864], [1.738, 6.523, 3.107], [4.036, 4.517, 0.934], [7.373, 7.038, 4.663], [8.024, 9.083, 0.712], [5.774, 1.914, 9.94], [5.205, 5.705, 3.804], [3.325, 8.121, 1.747], [8.973, 5.777, 6.321], [3.543, 1.313, 1.925], [3.478, 9.589, 9.496], [9.163, 10.098, 8.512], [5.156, 2.254, 5.917], [3.76, 3.181, 3.828], [7.087, 3.948, 0.627], [7.447, 1.506, 1.607], [3.71, 4.898, 5.882], [9.188, 5.492, 0.995], [0.902, 4.081, 5.337], [5.57, 9.839, 0.832], [6.004, 8.567, 3.098], [0.667, 4.172, 2.543], [3.485, 7.616, 4.452], [8.701, 7.253, 9.468], [10.234, 0.183, 0.238], [2.421, 9.543, 6.763], [1.537, 4.333, 8.215], [5.369, 9.228, 5.695], [1.915, 1.836, 6.419]], "Sc": [[2.066, 5.864, 5.24], [4.655, 8.16, 0.308], [4.159, 0.929, 0.111], [5.624, 4.868, 1.932]], "Si": [[8.761, 7.141, 5.479], [3.163, 1.738, 3.389], [9.654, 1.034, 9.366], [2.59, 7.966, 3.148], [7.141, 2.347, 0.199], [8.087, 4.564, 6.913]], "Ta": [[5.905, 0.584, 5.495], [5.157, 3.967, 4.964], [7.774, 5.745, 10.135], [9.679, 8.735, 10.274], [3.031, 4.183, 9.762], [2.541, 8.413, 8.31], [7.034, 9.817, 2.192], [5.527, 7.452, 4.788], [0.689, 3.146, 7.159], [1.762, 0.285, 5.406], [0.582, 5.749, 1.645]]}}, "run_times": ["a learned potential's quench at 7 K/ps in LAMMPS, 4 melts to a run, 4 runs (398 to 401 atoms): 2,949 to 3,290 s each on 4 vCPUs (AMD EPYC, Intel Xeon).", "a learned potential's quench of 6 small cells in LAMMPS (80 atoms): 197 s on 4 vCPUs (AMD EPYC).", "r²SCAN relaxation, 6 runs (79 to 82 atoms): 25 to 195 s each on 16 vCPUs (AMD EPYC, Intel Xeon).", "r²SCAN single point, 6 runs (79 to 82 atoms): 9 to 17 s each on 16 vCPUs (AMD EPYC, Intel Xeon).", "HSE06 single point, 6 runs (79 to 82 atoms): 15 to 38 s each on 16 vCPUs (AMD EPYC, Intel Xeon)."]}